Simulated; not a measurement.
{"series": "Zn clusters on Ir(111)", "what_changes": "the number of atoms", "about": "These values are gathered from the members' own records, and the series may have further members that aren't given here. A pair of members is compared in the methods that have both. The methods disagree on it if two put it in opposite orders, each by more than any stated margin, and it's otherwise too close to tell if one is within that margin. Signs are counted likewise. A percentage is null where the mean size is within the margin. Agreement between methods doesn't show that they're right.", "quantities": [{"quantity": "heaped less flat, for the whole cluster (positive if flat is lower), in eV", "methods_and_checks": ["Slab DFT in our DFT code, on the lowest flat and heaped clusters that a search with learned potentials and DFT found. Each semilocal method relaxed those, and any hybrid's or VASP's values are single points. A positive binding is a gain. One that breaks or much stretches a bond of the slab counts as reacted, and is used only where no other was found, or where most clusters react. A cluster is heaped if an atom sits on top of others, or stands over 1.2 Å above one and clearly further from the slab, so an upright one counts. Any other is called flat, and can be tilted, puckered or even three-dimensional. Either may be a saddle. This method missed our own marks against measurements. In r²SCAN+rVV10, dimers' binding on metals had a median error of 47% (0.09 eV; always guessing the measured median gives 34%), too strong in 6 of 14, with the right sign in 10 of 11 changes over 0.1 eV. Lone atoms' binding, nearly all on metals, had a median error of 26% (0.53 eV; always guessing the measured median gives 15%), too strong in 21 of 26, with the right sign in 48 of 62 changes over 0.1 eV. Whether the flat cluster of six is the lower gave the observed wetting in 50 of 59 pairs, and wrongly said 'wets' in 9 and 'does not wet' in 0, while guessing that metals alone are wetted gets 50. No nitride, silica or passivated face was among these. The search can miss a form's lowest cluster, and the slab, its mesh or a sheet's cell can be too small. A search of twice the effort from another seed, on 25 random pairs whose surface mostly stays intact, ended over 0.1 eV lower for 8 of 129 structures and as much higher for 1 (by at most 1.2 eV, or 11% of that one's binding against free atoms). It found 6 forms that the first hadn't, and missed 3. With a denser mesh (and a metal one layer thicker) or a wider sheet, the binding per atom of 12 clusters of four against free atoms moved by at most 0.09 eV (2%). Heaped less flat moved by at most 0.11 eV (10% of its mean size), but for one case whose new search missed the lowest heap, by 2.0 eV."], "members": [{"member": "2 atoms", "r²SCAN+rVV10": 1.33, "RPBE": 0.74, "PBEsol": 1.24}, {"member": "4 atoms", "note": "Its own record lists doubts.", "r²SCAN+rVV10": 1.11, "RPBE": 0.74, "PBEsol": 0.99}, {"member": "5 atoms", "note": "Its own record lists doubts.", "r²SCAN+rVV10": 0.62, "RPBE": 0.4, "PBEsol": 0.59}, {"member": "6 atoms", "note": "Its own record lists doubts.", "r²SCAN+rVV10": 0.91, "RPBE": 0.63, "PBEsol": 0.87}], "agreement": {"margin": 0.05, "all methods": {"on_each_member's_sign": {"agree": 4, "disagree": 0}, "on_each_pair's_order": {"agree": 5, "disagree": 0, "too_close_to_tell": 1}}, "RPBE against r²SCAN+rVV10": {"on_each_member's_sign": {"agree": 4, "disagree": 0}, "on_each_pair's_order": {"agree": 5, "disagree": 0, "too_close_to_tell": 1}, "mean_difference": -0.365, "mean_absolute_difference_as_percent_of_the_mean_size": 36.8, "mean_absolute_difference_in_changes_between_members_as_percent_of_their_mean_size": 51.5}, "PBEsol against r²SCAN+rVV10": {"on_each_member's_sign": {"agree": 4, "disagree": 0}, "on_each_pair's_order": {"agree": 6, "disagree": 0}, "mean_difference": -0.07, "mean_absolute_difference_as_percent_of_the_mean_size": 7.1, "mean_absolute_difference_in_changes_between_members_as_percent_of_their_mean_size": 13.7}}}, {"quantity": "binding of the last atom, against a lone adatom, in eV", "methods_and_checks": ["Slab DFT in our DFT code, on the lowest flat and heaped clusters that a search with learned potentials and DFT found. Each semilocal method relaxed those, and any hybrid's or VASP's values are single points. A positive binding is a gain. One that breaks or much stretches a bond of the slab counts as reacted, and is used only where no other was found, or where most clusters react. A cluster is heaped if an atom sits on top of others, or stands over 1.2 Å above one and clearly further from the slab, so an upright one counts. Any other is called flat, and can be tilted, puckered or even three-dimensional. Either may be a saddle. This method missed our own marks against measurements. In r²SCAN+rVV10, dimers' binding on metals had a median error of 47% (0.09 eV; always guessing the measured median gives 34%), too strong in 6 of 14, with the right sign in 10 of 11 changes over 0.1 eV. Lone atoms' binding, nearly all on metals, had a median error of 26% (0.53 eV; always guessing the measured median gives 15%), too strong in 21 of 26, with the right sign in 48 of 62 changes over 0.1 eV. Whether the flat cluster of six is the lower gave the observed wetting in 50 of 59 pairs, and wrongly said 'wets' in 9 and 'does not wet' in 0, while guessing that metals alone are wetted gets 50. No nitride, silica or passivated face was among these. The search can miss a form's lowest cluster, and the slab, its mesh or a sheet's cell can be too small. A search of twice the effort from another seed, on 25 random pairs whose surface mostly stays intact, ended over 0.1 eV lower for 8 of 129 structures and as much higher for 1 (by at most 1.2 eV, or 11% of that one's binding against free atoms). It found 6 forms that the first hadn't, and missed 3. With a denser mesh (and a metal one layer thicker) or a wider sheet, the binding per atom of 12 clusters of four against free atoms moved by at most 0.09 eV (2%). Heaped less flat moved by at most 0.11 eV (10% of its mean size), but for one case whose new search missed the lowest heap, by 2.0 eV."], "members": [{"member": "2 atoms", "r²SCAN+rVV10": 0.04, "RPBE": -0.01, "PBEsol": 0.02}, {"member": "3 atoms", "r²SCAN+rVV10": 0.34, "RPBE": 0.21, "PBEsol": 0.31}, {"member": "4 atoms", "note": "Its own record lists doubts.", "r²SCAN+rVV10": 0.09, "RPBE": 0.02, "PBEsol": 0.07}, {"member": "5 atoms", "note": "Its own record lists doubts.", "r²SCAN+rVV10": 0.36, "RPBE": 0.18, "PBEsol": 0.34}, {"member": "6 atoms", "note": "Its own record lists doubts.", "r²SCAN+rVV10": 0.4, "RPBE": 0.25, "PBEsol": 0.36}], "agreement": {"margin": 0.05, "all methods": {"on_each_member's_sign": {"agree": 3, "disagree": 0, "too_close_to_tell": 2}, "on_each_pair's_order": {"agree": 6, "disagree": 0, "too_close_to_tell": 4}}, "RPBE against r²SCAN+rVV10": {"on_each_member's_sign": {"agree": 3, "disagree": 0, "too_close_to_tell": 2}, "on_each_pair's_order": {"agree": 6, "disagree": 0, "too_close_to_tell": 4}, "mean_difference": -0.116, "mean_absolute_difference_as_percent_of_the_mean_size": 47.2, "mean_absolute_difference_in_changes_between_members_as_percent_of_their_mean_size": 34.3}, "PBEsol against r²SCAN+rVV10": {"on_each_member's_sign": {"agree": 4, "disagree": 0, "too_close_to_tell": 1}, "on_each_pair's_order": {"agree": 6, "disagree": 0, "too_close_to_tell": 4}, "mean_difference": -0.026, "mean_absolute_difference_as_percent_of_the_mean_size": 10.6, "mean_absolute_difference_in_changes_between_members_as_percent_of_their_mean_size": 5.1}}}, {"quantity": "energy per atom over the bulk metal, in eV", "methods_and_checks": ["Slab DFT in our DFT code, on the lowest flat and heaped clusters that a search with learned potentials and DFT found. Each semilocal method relaxed those, and any hybrid's or VASP's values are single points. A positive binding is a gain. One that breaks or much stretches a bond of the slab counts as reacted, and is used only where no other was found, or where most clusters react. A cluster is heaped if an atom sits on top of others, or stands over 1.2 Å above one and clearly further from the slab, so an upright one counts. Any other is called flat, and can be tilted, puckered or even three-dimensional. Either may be a saddle. This method missed our own marks against measurements. In r²SCAN+rVV10, dimers' binding on metals had a median error of 47% (0.09 eV; always guessing the measured median gives 34%), too strong in 6 of 14, with the right sign in 10 of 11 changes over 0.1 eV. Lone atoms' binding, nearly all on metals, had a median error of 26% (0.53 eV; always guessing the measured median gives 15%), too strong in 21 of 26, with the right sign in 48 of 62 changes over 0.1 eV. Whether the flat cluster of six is the lower gave the observed wetting in 50 of 59 pairs, and wrongly said 'wets' in 9 and 'does not wet' in 0, while guessing that metals alone are wetted gets 50. No nitride, silica or passivated face was among these. The search can miss a form's lowest cluster, and the slab, its mesh or a sheet's cell can be too small. A search of twice the effort from another seed, on 25 random pairs whose surface mostly stays intact, ended over 0.1 eV lower for 8 of 129 structures and as much higher for 1 (by at most 1.2 eV, or 11% of that one's binding against free atoms). It found 6 forms that the first hadn't, and missed 3. With a denser mesh (and a metal one layer thicker) or a wider sheet, the binding per atom of 12 clusters of four against free atoms moved by at most 0.09 eV (2%). Heaped less flat moved by at most 0.11 eV (10% of its mean size), but for one case whose new search missed the lowest heap, by 2.0 eV."], "members": [{"member": "2 atoms", "r²SCAN+rVV10": -0.41, "RPBE": -0.43, "PBEsol": -0.36}, {"member": "3 atoms", "r²SCAN+rVV10": -0.52, "RPBE": -0.5, "PBEsol": -0.47}, {"member": "4 atoms", "note": "Its own record lists doubts.", "r²SCAN+rVV10": -0.51, "RPBE": -0.49, "PBEsol": -0.45}, {"member": "5 atoms", "note": "Its own record lists doubts.", "r²SCAN+rVV10": -0.55, "RPBE": -0.51, "PBEsol": -0.5}, {"member": "6 atoms", "note": "Its own record lists doubts.", "r²SCAN+rVV10": -0.59, "RPBE": -0.54, "PBEsol": -0.54}], "agreement": {"margin": 0.04, "all methods": {"on_each_member's_sign": {"agree": 5, "disagree": 0}, "on_each_pair's_order": {"agree": 5, "disagree": 0, "too_close_to_tell": 5}}, "RPBE against r²SCAN+rVV10": {"on_each_member's_sign": {"agree": 5, "disagree": 0}, "on_each_pair's_order": {"agree": 5, "disagree": 0, "too_close_to_tell": 5}, "mean_difference": 0.022, "mean_absolute_difference_as_percent_of_the_mean_size": 5.8, "mean_absolute_difference_in_changes_between_members_as_percent_of_their_mean_size": 40.0}, "PBEsol against r²SCAN+rVV10": {"on_each_member's_sign": {"agree": 5, "disagree": 0}, "on_each_pair's_order": {"agree": 6, "disagree": 0, "too_close_to_tell": 4}, "mean_difference": 0.052, "mean_absolute_difference_as_percent_of_the_mean_size": 10.1, "mean_absolute_difference_in_changes_between_members_as_percent_of_their_mean_size": 5.0}}}]}